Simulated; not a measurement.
{"series": "Ordered monolayers: R–SH → RS* + H*; bare anatase TiO₂(101); 3.45 molecules per nm²", "what_changes": "the tail", "about": "These values are gathered from the members' own records, and the series may have further members that aren't given here. A pair of members is compared in the methods that have both. The methods disagree on it if two put it in opposite orders, each by more than any stated margin, and it's otherwise too close to tell if one is within that margin. Signs are counted likewise. A percentage is null where the mean size is within the margin. Agreement between methods doesn't show that they're right.", "quantities": [{"quantity": "the energy of the equation, per molecule, in eV", "methods_and_checks": ["Plane-wave PAW DFT in VASP 6.6.1, at 0 K with no vibrations. rev-vdW-DF2 relaxed the structures, and r²SCAN+rVV10, optB88-vdW and BEEF-vdW are single points on those. These calculations missed our marks against measured monolayers, as their changes of work function are off by 69 to 87%, mostly too negative, and their energies are unchecked. A second, harder search of 55 random layers found a packing over 0.1 eV lower for 3 of them, by up to 0.3 eV (16%). It moved their changes of work function, which depend strongly on the packing, by about 0.14 eV (12%) on average, and by up to 1.6 eV."], "members": [{"member": "R = ethyl", "note": "Protons moved as it relaxed. In each cell the molecules have given none to the face, where by the equation they give 2. The values are of the relaxed structure.", "rev-vdW-DF2": -0.9, "r²SCAN+rVV10": -0.98, "optB88-vdW": -1.05, "BEEF-vdW": -0.63}, {"member": "R = butyl", "note": "Protons moved as it relaxed. In each cell the molecules have given none to the face, where by the equation they give 2. The values are of the relaxed structure.", "rev-vdW-DF2": -1.06, "r²SCAN+rVV10": -1.13, "optB88-vdW": -1.27, "BEEF-vdW": -0.76}, {"member": "R = 1H,1H,2H,2H-perfluorohexyl", "note": "Protons moved as it relaxed. In each cell the molecules have given none to the face, where by the equation they give 2. The values are of the relaxed structure.", "rev-vdW-DF2": -1.21, "r²SCAN+rVV10": -1.38, "optB88-vdW": -1.57, "BEEF-vdW": -1.05}, {"member": "R = pentafluorophenyl", "rev-vdW-DF2": -0.94, "r²SCAN+rVV10": -1.2, "optB88-vdW": -1.21, "BEEF-vdW": -0.56}, {"member": "R = phenyl", "rev-vdW-DF2": -0.96, "r²SCAN+rVV10": -1.11, "optB88-vdW": -1.17, "BEEF-vdW": -0.52}, {"member": "R = benzyl", "note": "Protons moved as it relaxed. In each cell the molecules have given none to the face, where by the equation they give 2. The values are of the relaxed structure.", "rev-vdW-DF2": -1.15, "r²SCAN+rVV10": -1.27, "optB88-vdW": -1.4, "BEEF-vdW": -0.77}, {"member": "R = octyl", "note": "Protons moved as it relaxed. In each cell the molecules have given none to the face, where by the equation they give 2. The values are of the relaxed structure.", "rev-vdW-DF2": -1.34, "r²SCAN+rVV10": -1.41, "optB88-vdW": -1.69, "BEEF-vdW": -1.01}, {"member": "R = 1H,1H,2H,2H-perfluorodecyl", "note": "Protons moved as it relaxed. In each cell the molecules have given 1 to the face, where by the equation they give 2. The values are of the relaxed structure.", "rev-vdW-DF2": -1.41, "r²SCAN+rVV10": -1.67, "optB88-vdW": -1.96, "BEEF-vdW": -1.36}, {"member": "R = 11-aminoundecyl", "note": "Protons moved as it relaxed. In each cell the molecules have given 1 to the face, where by the equation they give 2. The values are of the relaxed structure.", "rev-vdW-DF2": -1.67, "r²SCAN+rVV10": -1.75, "optB88-vdW": -2.13, "BEEF-vdW": -1.27}, {"member": "R = 11-hydroxyundecyl", "note": "Protons moved as it relaxed. In each cell the molecules have given 1 to the face, where by the equation they give 2. The values are of the relaxed structure.", "rev-vdW-DF2": -1.67, "r²SCAN+rVV10": -1.75, "optB88-vdW": -2.11, "BEEF-vdW": -1.28}, {"member": "R = undec-10-enyl", "note": "Protons moved as it relaxed. In each cell the molecules have given none to the face, where by the equation they give 2. The values are of the relaxed structure.", "rev-vdW-DF2": -1.55, "r²SCAN+rVV10": -1.64, "optB88-vdW": -1.99, "BEEF-vdW": -1.16}, {"member": "R = undecyl", "note": "Protons moved as it relaxed. In each cell the molecules have given none to the face, where by the equation they give 2. The values are of the relaxed structure.", "rev-vdW-DF2": -1.62, "r²SCAN+rVV10": -1.68, "optB88-vdW": -2.08, "BEEF-vdW": -1.26}, {"member": "R = 12,12,12-trifluorododecyl", "note": "Protons moved as it relaxed. In each cell the molecules have given none to the face, where by the equation they give 2. The values are of the relaxed structure.", "rev-vdW-DF2": -1.71, "r²SCAN+rVV10": -1.77, "optB88-vdW": -2.21, "BEEF-vdW": -1.41}, {"member": "R = biphenyl-4-yl", "note": "Protons moved as it relaxed. In each cell the molecules have given 1 to the face, where by the equation they give 2. The values are of the relaxed structure.", "rev-vdW-DF2": -1.27, "r²SCAN+rVV10": -1.42, "optB88-vdW": -1.61, "BEEF-vdW": -0.81}, {"member": "R = dodecyl", "note": "Protons moved as it relaxed. In each cell the molecules have given none to the face, where by the equation they give 2. The values are of the relaxed structure.", "rev-vdW-DF2": -1.67, "r²SCAN+rVV10": -1.75, "optB88-vdW": -2.16, "BEEF-vdW": -1.26}, {"member": "R = octadecyl", "note": "Protons moved as it relaxed. In each cell the molecules have given none to the face, where by the equation they give 2. The values are of the relaxed structure.", "rev-vdW-DF2": -2.24, "r²SCAN+rVV10": -2.31, "optB88-vdW": -2.95, "BEEF-vdW": -1.71}], "agreement": {"margin": 0.1, "all methods": {"on_each_member's_sign": {"agree": 16, "disagree": 0}, "on_each_pair's_order": {"agree": 88, "disagree": 2, "too_close_to_tell": 30}}, "r²SCAN+rVV10 against rev-vdW-DF2": {"on_each_member's_sign": {"agree": 16, "disagree": 0}, "on_each_pair's_order": {"agree": 91, "disagree": 0, "too_close_to_tell": 29}, "mean_difference": -0.116, "mean_absolute_difference_as_percent_of_the_mean_size": 8.3, "mean_absolute_difference_in_changes_between_members_as_percent_of_their_mean_size": 16.4}, "optB88-vdW against rev-vdW-DF2": {"on_each_member's_sign": {"agree": 16, "disagree": 0}, "on_each_pair's_order": {"agree": 98, "disagree": 0, "too_close_to_tell": 22}, "mean_difference": -0.387, "mean_absolute_difference_as_percent_of_the_mean_size": 27.7, "mean_absolute_difference_in_changes_between_members_as_percent_of_their_mean_size": 40.9}, "BEEF-vdW against rev-vdW-DF2": {"on_each_member's_sign": {"agree": 16, "disagree": 0}, "on_each_pair's_order": {"agree": 90, "disagree": 1, "too_close_to_tell": 29}, "mean_difference": 0.347, "mean_absolute_difference_as_percent_of_the_mean_size": 24.8, "mean_absolute_difference_in_changes_between_members_as_percent_of_their_mean_size": 30.1}}}, {"quantity": "the change of work function, in eV", "methods_and_checks": ["Plane-wave PAW DFT in VASP 6.6.1, at 0 K with no vibrations. rev-vdW-DF2 relaxed the structures, and r²SCAN+rVV10, optB88-vdW and BEEF-vdW are single points on those. These calculations missed our marks against measured monolayers, as their changes of work function are off by 69 to 87%, mostly too negative, and their energies are unchecked. A second, harder search of 55 random layers found a packing over 0.1 eV lower for 3 of them, by up to 0.3 eV (16%). It moved their changes of work function, which depend strongly on the packing, by about 0.14 eV (12%) on average, and by up to 1.6 eV."], "members": [{"member": "R = ethyl", "note": "Protons moved as it relaxed. In each cell the molecules have given none to the face, where by the equation they give 2. The values are of the relaxed structure.", "rev-vdW-DF2": -1.57, "r²SCAN+rVV10": -1.6, "optB88-vdW": -1.57, "BEEF-vdW": -1.54}, {"member": "R = butyl", "note": "Protons moved as it relaxed. In each cell the molecules have given none to the face, where by the equation they give 2. The values are of the relaxed structure.", "rev-vdW-DF2": -1.75, "r²SCAN+rVV10": -1.78, "optB88-vdW": -1.75, "BEEF-vdW": -1.74}, {"member": "R = 1H,1H,2H,2H-perfluorohexyl", "note": "Protons moved as it relaxed. In each cell the molecules have given none to the face, where by the equation they give 2. The values are of the relaxed structure.", "rev-vdW-DF2": -0.55, "r²SCAN+rVV10": -0.56, "optB88-vdW": -0.55, "BEEF-vdW": -0.52}, {"member": "R = pentafluorophenyl", "rev-vdW-DF2": 0.81, "r²SCAN+rVV10": 0.9, "optB88-vdW": 0.82, "BEEF-vdW": 0.91}, {"member": "R = phenyl", "rev-vdW-DF2": -0.5, "r²SCAN+rVV10": -0.38, "optB88-vdW": -0.51, "BEEF-vdW": -0.43}, {"member": "R = benzyl", "note": "Protons moved as it relaxed. In each cell the molecules have given none to the face, where by the equation they give 2. The values are of the relaxed structure.", "rev-vdW-DF2": -1.49, "r²SCAN+rVV10": -1.52, "optB88-vdW": -1.5, "BEEF-vdW": -1.48}, {"member": "R = octyl", "note": "Protons moved as it relaxed. In each cell the molecules have given none to the face, where by the equation they give 2. The values are of the relaxed structure.", "rev-vdW-DF2": -1.54, "r²SCAN+rVV10": -1.57, "optB88-vdW": -1.55, "BEEF-vdW": -1.53}, {"member": "R = 1H,1H,2H,2H-perfluorodecyl", "note": "Protons moved as it relaxed. In each cell the molecules have given 1 to the face, where by the equation they give 2. The values are of the relaxed structure.", "rev-vdW-DF2": 0.25, "r²SCAN+rVV10": 0.29, "optB88-vdW": 0.25, "BEEF-vdW": 0.31}, {"member": "R = 11-aminoundecyl", "note": "Protons moved as it relaxed. In each cell the molecules have given 1 to the face, where by the equation they give 2. The values are of the relaxed structure.", "rev-vdW-DF2": -0.56, "r²SCAN+rVV10": -0.54, "optB88-vdW": -0.56, "BEEF-vdW": -0.52}, {"member": "R = 11-hydroxyundecyl", "note": "Protons moved as it relaxed. In each cell the molecules have given 1 to the face, where by the equation they give 2. The values are of the relaxed structure.", "rev-vdW-DF2": -0.78, "r²SCAN+rVV10": -0.76, "optB88-vdW": -0.78, "BEEF-vdW": -0.73}, {"member": "R = undec-10-enyl", "note": "Protons moved as it relaxed. In each cell the molecules have given none to the face, where by the equation they give 2. The values are of the relaxed structure.", "rev-vdW-DF2": -1.35, "r²SCAN+rVV10": -1.38, "optB88-vdW": -1.36, "BEEF-vdW": -1.35}, {"member": "R = undecyl", "note": "Protons moved as it relaxed. In each cell the molecules have given none to the face, where by the equation they give 2. The values are of the relaxed structure.", "rev-vdW-DF2": -1.7, "r²SCAN+rVV10": -1.73, "optB88-vdW": -1.71, "BEEF-vdW": -1.69}, {"member": "R = 12,12,12-trifluorododecyl", "note": "Protons moved as it relaxed. In each cell the molecules have given none to the face, where by the equation they give 2. The values are of the relaxed structure.", "rev-vdW-DF2": -0.37, "r²SCAN+rVV10": -0.39, "optB88-vdW": -0.37, "BEEF-vdW": -0.36}, {"member": "R = biphenyl-4-yl", "note": "Protons moved as it relaxed. In each cell the molecules have given 1 to the face, where by the equation they give 2. The values are of the relaxed structure.", "rev-vdW-DF2": -0.91, "r²SCAN+rVV10": -0.84, "optB88-vdW": -0.92, "BEEF-vdW": -0.85}, {"member": "R = dodecyl", "note": "Protons moved as it relaxed. In each cell the molecules have given none to the face, where by the equation they give 2. The values are of the relaxed structure.", "rev-vdW-DF2": -1.62, "r²SCAN+rVV10": -1.65, "optB88-vdW": -1.63, "BEEF-vdW": -1.62}, {"member": "R = octadecyl", "note": "Protons moved as it relaxed. In each cell the molecules have given none to the face, where by the equation they give 2. The values are of the relaxed structure.", "rev-vdW-DF2": -1.7, "r²SCAN+rVV10": -1.74, "optB88-vdW": -1.71, "BEEF-vdW": -1.7}], "agreement": {"margin": 0.3, "all methods": {"on_each_member's_sign": {"agree": 15, "disagree": 0, "too_close_to_tell": 1}, "on_each_pair's_order": {"agree": 83, "disagree": 0, "too_close_to_tell": 37}}, "r²SCAN+rVV10 against rev-vdW-DF2": {"on_each_member's_sign": {"agree": 15, "disagree": 0, "too_close_to_tell": 1}, "on_each_pair's_order": {"agree": 83, "disagree": 0, "too_close_to_tell": 37}, "mean_difference": 0.005, "mean_absolute_difference_as_percent_of_the_mean_size": 3.7, "mean_absolute_difference_in_changes_between_members_as_percent_of_their_mean_size": 6.2}, "optB88-vdW against rev-vdW-DF2": {"on_each_member's_sign": {"agree": 15, "disagree": 0, "too_close_to_tell": 1}, "on_each_pair's_order": {"agree": 85, "disagree": 0, "too_close_to_tell": 35}, "mean_difference": -0.00437, "mean_absolute_difference_as_percent_of_the_mean_size": 0.5, "mean_absolute_difference_in_changes_between_members_as_percent_of_their_mean_size": 0.8}, "BEEF-vdW against rev-vdW-DF2": {"on_each_member's_sign": {"agree": 15, "disagree": 0, "too_close_to_tell": 1}, "on_each_pair's_order": {"agree": 85, "disagree": 0, "too_close_to_tell": 35}, "mean_difference": 0.0306, "mean_absolute_difference_as_percent_of_the_mean_size": 2.8, "mean_absolute_difference_in_changes_between_members_as_percent_of_their_mean_size": 3.9}}}]}